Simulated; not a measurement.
{"material": "F-43m InAs(110) on Pnma BaCeO₃(001)", "family": "junctions of semiconductors and insulators", "design": {"substrate": "BaCeO3", "film": "InAs", "fit": 1}, "method": "One abrupt interface between two stoichiometric slabs in vacuum, at 0 K, with the film strained to the substrate. Indices are on the axes of each space group's standard setting. Each crystal was relaxed beforehand in r²SCAN+rVV10 in VASP. The learned potential PET-MAD ranked its faces and endings, and with D3 chose the arrangement, and but for magnetic metals and some other magnets set the film's thinning and inner displacements and each slab's far face, which DFT holds as they are. r²SCAN+rVV10 in our DFT code (PAW, 480 eV, dipole correction) relaxed up to 6 Å on each side of the interface, and the same atoms of each slab alone, for up to three pairs of endings. The values are those of the pair with the highest work of separation less the cost of its two cuts, which is the potential's less what the bare slabs gain in DFT. Band edges are those of the unstrained bulk crystals in HSE06, plus any spin–orbit shift from r²SCAN in VASP, lined up by the atoms' potentials in each slab's middle, and followed to the interface along any field there.", "check_against_measurements": {"summary": "The valence offsets were compared with published measurements on 103 pairs, whatever face was measured, and the conduction offsets on 40, many of them derived from measured gaps. They were 0.91 and 0.93 eV off (root mean square). Half of the valence offsets were within 0.38 eV, but 19 missed by over 1 eV, and the worst by 3.9 eV. Sorted afterwards, those with a face that is said to be made neutral by a partly filled plane, or with a warning of a field, did no better than predicting no change, and those with a gap of over 6 eV were about 1.2 eV off. The work and the dipole are unchecked. About a fifth of the library was added after this comparison: most of its magnets, ordered alloys and semimetals, every crystal of over 24 atoms, and those with Pr, Nd or a noble gas.", "properties": {"valence offset": {"bar": "missed, with a mean error in a change of 0.92 eV, against a bar of 0.35 and 1.76 for predicting no change", "least_change_taken_as_resolved": "0.95 eV"}, "conduction offset": {"bar": "missed, with a mean error in a change of 0.70 eV, against a bar of 0.35 and 1.42 for predicting no change", "least_change_taken_as_resolved": "0.95 eV"}}}, "known_limit": "Our DFT code often warns that a k-mesh, which is shifted off Γ, lacks the crystal's symmetry. For 107 bulk crystals with that warning, the HSE06 gaps were within 0.1 eV of VASP's. Its effect on the slabs is untested.", "warnings": ["Nothing tests how far the two crystals would react in time, or whether this interface could be grown. Other faces, endings or oxygen contents can give very different values."], "caution": "Some of these results are doubtful; see the notes after them.", "substrate": {"formula": "BaCeO3", "space_group": "Pnma", "lattice_lengths_A": [6.209, 8.765, 6.233], "face": "(001)", "cells_in_the_ending": 1, "outer_planes_before_relaxing": "O₂, O at 0.9 Å, Ba₂Ce₂ at 1.4 Å, O at 1.9 Å", "on_the_relaxed_bare_face": "each element's outermost atom lies at a depth of 0.0 Å for O, 0.9 Å for Ba and 0.9 Å for Ce", "hse06_gap_eV": 3.9, "r2scan_rvv10_gap_without_spin_orbit_coupling_eV": 2.53, "spin_orbit_coupling_included": true, "bare_ionisation_energy_eV": 6.04, "bare_electron_affinity_eV": 2.14}, "film": {"formula": "InAs", "space_group": "F-43m", "lattice_lengths_A": [6.088, 6.088, 6.088], "face": "(110)", "cells_in_the_ending": 1, "outer_planes_before_relaxing": "InAs, InAs at 2.2 Å", "on_the_relaxed_bare_face": "each element's outermost atom lies at a depth of 0.0 Å for As and 0.7 Å for In", "note": "The lattice lengths are the unstrained crystal's, and the bare levels the strained film's.", "hse06_gap_eV": 0.29, "r2scan_rvv10_gap_without_spin_orbit_coupling_eV": 0.12, "spin_orbit_coupling_included": true, "bare_ionisation_energy_eV": 5.19, "bare_electron_affinity_eV": 4.9}, "fit": "2 cells of InAs(110) on 1 of BaCeO₃(001), with [001] along [100], in 54.4 Å² and 104 atoms; the film is strained by +2.0% and +1.8% in the plane and −1.4% along its normal", "values": {"valence_offset_eV": 2.34, "conduction_offset_eV": -1.27, "work_of_separation_J_per_m2": 1.21, "shortest_distance_across_A": 2.13, "interface_dipole_eV": 1.5, "alignment": "straddling (type I), with the lower conduction edge in InAs and the higher valence edge in InAs"}, "standard_errors": {}, "definitions": {"valence_offset_eV": "The film's valence edge less the substrate's.", "conduction_offset_eV": "The film's conduction edge less the substrate's.", "work_of_separation_J_per_m2": "The energy to part the interface into two relaxed slabs, with the film still strained.", "shortest_distance_across_A": "The shortest distance between an atom of the substrate and one of the film.", "interface_dipole_eV": "How far joining raises the film's levels against the substrate's, from where a common vacuum level puts them."}, "search": ["the learned potential PET-MAD, with D3's dispersion, relaxed 48 placings of 3 pairs of endings, and has a work of separation of 1.30 J/m² for this one", "BaCeO₃ ends, before relaxing and in one cell of its face, in O₂, O at 0.9 Å, Ba₂Ce₂ at 1.4 Å, O at 1.9 Å", "InAs ends, before relaxing and in one cell of its face, in InAs, InAs at 2.2 Å"], "other_endings": ["in the same DFT with BaCeO₃ ending in O₂, O at 1.2 Å, Ba₂Ce₂ at 1.7 Å, O at 2.2 Å, which ranks 0.08 J/m² behind: valence offset +2.29 eV, conduction offset −1.31 eV, dipole +1.33 eV and work of separation 1.20 J/m², with a bare ionisation energy of 6.16 eV for BaCeO₃ and In–O nearest across (its joined cell's furthest atom, of O, moved 0.89 Å)", "in the same DFT with BaCeO₃ ending in O, O at 0.4 Å, O at 1.2 Å, Ba₂Ce₂ at 1.7 Å (the cut goes through a plane of O₂, and leaves it partly filled, with O), which ranks 0.39 J/m² behind: valence offset +2.37 eV, conduction offset −1.24 eV, dipole +1.46 eV and work of separation 0.89 J/m², with a bare ionisation energy of 6.11 eV for BaCeO₃ and In–O nearest across (its joined cell's furthest atom, of O, moved 0.91 Å)"], "bonding": "shortest distance across 2.13 Å (In–O, the film's atom first); contacts within 1.17 times their covalent radii and 0.7 Å of both atoms' shortest: In–O 3.7 per nm² at 2.13 Å, As–Ba 3.7 per nm² at 3.25–3.30 Å, As–Ce 7.3 per nm² at 3.72–3.73 Å", "structure": {"cell_A": [[6.209, 0.0, 0.0], [0.0, 8.765, 0.0], [0.0, 0.0, 53.76]], "symbols": "O O O Ba Ce Ce Ba O O O O O O Ba Ce Ce Ba O O O O O O Ba Ce Ce Ba O O O O O O Ba Ce Ce Ba O O O O O O Ba Ce Ce Ba O O O O O O Ba Ce Ce Ba O O O In As In As In As In As In As In As In As In As In As In As In As In As In As In As In As In As In As In As In As In As In As In As", "substrate_atoms": 60, "positions_from_the_learned_potential_A": [[4.17, 4.44, 6.59], [4.17, 8.7, 6.58], [0.32, 2.19, 6.98], [2.92, 6.57, 7.41], [6.0, 0.06, 7.45], [6.0, 4.33, 7.45], [2.97, 2.19, 7.31], [0.19, 6.57, 7.6], [1.74, 4.15, 8.81], [1.75, 0.23, 8.81], [4.99, 4.03, 9.34], [4.99, 0.35, 9.33], [3.32, 6.57, 10.03], [0.19, 2.19, 10.56], [3.11, 8.76, 10.54], [3.11, 4.39, 10.54], [6.1, 6.57, 10.55], [2.97, 2.19, 11.03], [1.37, 4.76, 11.94], [1.37, 8.39, 11.94], [4.47, 4.76, 12.3], [4.47, 8.39, 12.3], [6.11, 2.19, 13.18], [2.97, 6.57, 13.64], [0.0, 0.0, 13.68], [0.0, 4.38, 13.68], [3.24, 2.19, 13.72], [0.1, 6.57, 14.17], [1.74, 4.01, 15.06], [1.74, 0.37, 15.06], [4.84, 4.01, 15.42], [4.84, 0.37, 15.42], [3.21, 6.57, 16.3], [0.14, 2.19, 16.75], [3.1, 0.0, 16.8], [3.1, 4.38, 16.8], [6.07, 6.57, 16.84], [3.0, 2.19, 17.29], [1.37, 4.76, 18.17], [1.37, 8.39, 18.17], [4.47, 4.76, 18.53], [4.47, 8.39, 18.53], [6.11, 2.19, 19.55], [2.99, 6.57, 19.96], [0.0, 8.74, 19.9], [0.0, 4.4, 19.9], [3.2, 2.19, 20.07], [0.08, 6.58, 20.25], [1.79, 4.23, 21.21], [1.79, 0.15, 21.21], [4.87, 4.24, 21.76], [4.87, 0.14, 21.77], [2.93, 6.57, 22.62], [0.23, 2.19, 22.8], [3.12, 0.01, 23.12], [3.12, 4.38, 23.12], [0.19, 6.58, 22.86], [2.92, 2.19, 22.79], [1.21, 4.41, 24.14], [1.21, 8.74, 24.14], [5.99, 4.38, 46.45], [4.72, 6.57, 47.18], [3.32, 6.57, 44.92], [1.81, 4.38, 44.81], [0.19, 4.38, 42.68], [4.87, 6.57, 42.73], [3.32, 6.56, 40.59], [1.79, 4.37, 40.59], [0.21, 8.76, 38.47], [4.9, 6.56, 38.47], [3.32, 6.56, 36.34], [1.79, 8.76, 36.34], [0.21, 4.37, 34.22], [4.9, 6.56, 34.22], [3.32, 6.56, 32.1], [1.79, 4.37, 32.1], [0.2, 4.38, 30.0], [4.9, 6.57, 29.97], [3.32, 6.57, 27.85], [1.82, 4.38, 27.9], [0.08, 4.38, 25.94], [4.72, 6.57, 25.63], [5.99, 0.0, 46.45], [4.72, 2.19, 47.18], [3.32, 2.19, 44.92], [1.81, 0.0, 44.81], [0.19, 8.76, 42.68], [4.87, 2.19, 42.73], [3.32, 2.18, 40.59], [1.79, 8.76, 40.59], [0.21, 4.37, 38.47], [4.9, 2.18, 38.47], [3.32, 2.18, 36.34], [1.79, 4.37, 36.34], [0.21, 8.76, 34.22], [4.9, 2.18, 34.22], [3.32, 2.18, 32.1], [1.79, 8.76, 32.1], [0.2, 8.76, 30.0], [4.89, 2.19, 29.97], [3.33, 2.19, 27.83], [1.81, 8.76, 27.9], [0.08, 8.76, 25.93], [4.75, 2.19, 25.61]], "relaxed_positions_A": [[4.17, 4.44, 6.59], [4.17, 8.7, 6.58], [0.32, 2.19, 6.98], [2.92, 6.57, 7.41], [6.0, 0.06, 7.45], [6.0, 4.33, 7.45], [2.97, 2.19, 7.31], [0.19, 6.57, 7.6], [1.74, 4.15, 8.81], [1.75, 0.23, 8.81], [4.99, 4.03, 9.34], [4.99, 0.35, 9.33], [3.32, 6.57, 10.03], [0.19, 2.19, 10.56], [3.11, 8.76, 10.54], [3.11, 4.39, 10.54], [6.1, 6.57, 10.55], [2.97, 2.19, 11.03], [1.37, 4.76, 11.94], [1.37, 8.39, 11.94], [4.47, 4.76, 12.3], [4.47, 8.39, 12.3], [6.11, 2.19, 13.18], [2.97, 6.57, 13.64], [0.0, 0.0, 13.68], [0.0, 4.38, 13.68], [3.24, 2.19, 13.72], [0.1, 6.57, 14.17], [1.74, 4.01, 15.06], [1.74, 0.37, 15.06], [4.84, 4.01, 15.42], [4.84, 0.37, 15.42], [3.21, 6.57, 16.3], [0.14, 2.19, 16.75], [3.1, 0.0, 16.8], [3.1, 4.38, 16.8], [6.07, 6.57, 16.84], [3.0, 2.19, 17.29], [1.37, 4.76, 18.17], [1.37, 8.39, 18.17], [4.47, 4.76, 18.53], [4.47, 8.39, 18.53], [6.11, 2.19, 19.58], [2.99, 6.57, 19.94], [0.0, 8.74, 19.89], [0.0, 4.41, 19.89], [3.2, 2.19, 20.04], [0.08, 6.57, 20.24], [1.8, 4.23, 21.22], [1.8, 0.15, 21.22], [4.87, 4.26, 21.78], [4.88, 0.12, 21.78], [2.94, 6.57, 22.62], [0.24, 2.19, 22.79], [3.11, 0.01, 23.1], [3.11, 4.38, 23.1], [0.19, 6.58, 22.85], [2.94, 2.19, 22.79], [1.21, 4.4, 24.13], [1.21, 8.74, 24.13], [5.99, 4.39, 46.49], [4.72, 6.58, 47.21], [3.33, 6.58, 44.95], [1.82, 4.39, 44.85], [0.2, 4.38, 42.72], [4.87, 6.57, 42.77], [3.32, 6.57, 40.63], [1.8, 4.38, 40.63], [0.22, 8.76, 38.5], [4.9, 6.57, 38.5], [3.32, 6.57, 36.38], [1.8, 8.76, 36.38], [0.22, 4.38, 34.26], [4.9, 6.57, 34.26], [3.32, 6.57, 32.13], [1.8, 4.38, 32.13], [0.21, 4.37, 30.02], [4.9, 6.57, 30.0], [3.33, 6.57, 27.87], [1.81, 4.38, 27.92], [0.09, 4.38, 25.94], [4.72, 6.57, 25.64], [5.99, 0.0, 46.49], [4.72, 2.2, 47.21], [3.33, 2.2, 44.95], [1.82, 0.0, 44.85], [0.2, 8.77, 42.72], [4.87, 2.19, 42.77], [3.32, 2.19, 40.63], [1.8, 8.76, 40.63], [0.22, 4.38, 38.5], [4.9, 2.19, 38.5], [3.32, 2.19, 36.38], [1.8, 4.38, 36.38], [0.22, 8.76, 34.26], [4.9, 2.19, 34.26], [3.32, 2.19, 32.13], [1.8, 8.76, 32.13], [0.21, 8.76, 30.02], [4.89, 2.19, 30.0], [3.34, 2.19, 27.84], [1.82, 8.76, 27.92], [0.09, 8.76, 25.94], [4.76, 2.19, 25.62]], "largest_force_eV_per_A": 0.073}, "notes_on_the_results": {"warnings": ["r²SCAN all but closes InAs's gap, so its edges are less sure."]}, "run_times": ["structure search with the learned potential PET-MAD and D3 (104 atoms): 176 s on 16 vCPUs (Intel Xeon).", "r²SCAN+rVV10 potentials and edges of a bulk crystal in our DFT code (20 atoms): 60 s on 16 vCPUs (Intel Xeon).", "HSE06 band edges of a bulk crystal in our DFT code (20 atoms): 95 s on 60 vCPUs (AMD EPYC).", "r²SCAN+rVV10 potentials and edges of a bulk crystal in our DFT code (2 atoms): 4 s on 16 vCPUs (AMD EPYC).", "HSE06 band edges of a bulk crystal in our DFT code (2 atoms): 6 s on 16 vCPUs (AMD EPYC).", "r²SCAN+rVV10 relaxation of a slab in our DFT code, 6 runs (60 to 104 atoms): 375 to 3,015 s each on 16 vCPUs (AMD EPYC, Intel Xeon).", "r²SCAN+rVV10 single point of a slab in our DFT code, 6 runs (60 to 104 atoms): 174 to 2,082 s each on 16 vCPUs (AMD EPYC, Intel Xeon).", "r²SCAN+rVV10 relaxation of a slab in our DFT code (44 atoms): 66 s on 16 vCPUs (Intel Xeon).", "r²SCAN+rVV10 single point of a slab in our DFT code (44 atoms): 34 s on 16 vCPUs (AMD EPYC)."]}